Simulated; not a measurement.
{"formula": "Cs2LiLaAt6", "space_group": "Fm-3m", "property": "orbital make-up of the electronic states", "method": {"name": "r²SCAN+rVV10, with Löwdin's projections of the states", "program": "our DFT code", "known_error": "In our tests on 61 crystals, our DFT code and VASP agreed within 0.05 eV on a centre and 1 point on a share nine times in ten, but another choice of orbitals often changes a share by 10 to 60% of itself, and typically moves a centre by 0.1 eV, or by 0.3 for an early metal's d and 0.7 for a metal's p."}, "notes": ["Our DFT code projects the states on free atoms' orbitals, made orthogonal by Löwdin's method, and our own script averages over energy, so counts and shares are approximate.", "A shell's centre is the mean energy of the middle 80% of its filled states, over all its element's atoms, and its marks are the means around their 10% and 90% points. Its count includes its share of the bonds, so a formally empty shell has one too.", "Energies are from the valence-band top, and states are counted down to −12 eV, or −17 for Cs 5p, La 5d and At 6p. A shell may have gaps between its marks, so its centre is a mean and needn't be a level. Weight in a distant band can pull a mark far out, and the centre too.", "The shares of the highest filled and the lowest empty state are means over any states that are degenerate with them. Those within 0.3 eV can differ, since a flatter band nearby can outweigh that state.", "The rest of the states lies in shells that aren't named, such as most elements' outer s, or in no orbital, as between the atoms. Most metals' empty p shells aren't projected on, so their neighbours' counts and shares take in part of that weight.", "The empty d shell of Cs isn't projected on, so the other atoms' shares take in part of that weight.", "The d shell of La is wide enough to take in part of the neighbours' states, so its weight in the filled states can be too high.", "The f shell of La is empty in the free atom, so its count is mixed in from other states, and its weight in the filled states depends much on the projection.", "r²SCAN puts the empty f levels of La too low, so their share of the lowest empty states can be too high.", "These states are calculated without spin–orbit coupling, which would split At 6p and Cs 5p.", "The remaining notes are on the crystal's structure and ground state.", "Nearly all the compounds of At from which the hull is built are copies of like elements' compounds, so a missing competing phase is likelier than usual.", "Spin–orbit coupling, left out unless a result names it, is strong in At. In our r²SCAN tests it raised four astatides' formation energies by 0.2 eV per At atom, lowered KAtF₄'s by as much, and narrowed the astatides' gaps by up to 0.9 eV.", "The gap in r²SCAN+rVV10 is typically 20 to 30% too narrow, by our tests.", "With spin–orbit coupling a gap in r²SCAN+rVV10 is usually too narrow, so it needn't be nearer the real one than the gap without."], "values": {"filled_shells": {"Cs 5p": {"electrons_per_atom": 6.0, "centre_eV": -8.01, "lower_mark_eV": -8.1, "upper_mark_eV": -8.0}, "La 5d": {"electrons_per_atom": 1.8, "centre_eV": -2.11, "lower_mark_eV": -9.6, "upper_mark_eV": -1.0}, "La 4f": {"electrons_per_atom": 0.2, "centre_eV": -0.75, "lower_mark_eV": -1.7, "upper_mark_eV": -0.4}, "At 6p": {"electrons_per_atom": 5.5, "centre_eV": -1.3, "lower_mark_eV": -2.4, "upper_mark_eV": -0.4}}, "shares_within_0.3_eV_of_the_valence_band_top_percent": {"At 6p": 99, "the rest": 1}, "shares_within_0.3_eV_of_the_conduction_band_bottom_percent": {"La 4f": 85, "La 5d": 10, "At 6p": 2, "the rest": 3}, "shares_of_the_highest_filled_state_percent": {"At 6p": 100}, "shares_of_the_lowest_empty_state_percent": {"La 4f": 97, "the rest": 3}}, "structure": {"cell": {"a": 12.412}, "sites": [["Cs", "8c", 0.25, 0.25, 0.25], ["Li", "4a", 0, 0, 0], ["La", "4b", 0.5, 0.5, 0.5], ["At", "24e", 0.2416, 0, 0]], "relaxed_in": "r²SCAN+rVV10", "starting_structure": "a guess, made by putting other elements into another crystal's structure, with its cell estimated from like compounds, by learned potentials and a fit to DFT's volumes"}, "ground_state": {"method": "r²SCAN+rVV10", "program": "our DFT code", "energy_above_hull_meV_per_atom": 23, "magnetic_order": "none"}, "notes_on_the_results": {"notes": ["The highest energy at which Cs 5p holds most of the states is −7.96 eV, and the next band begins 4.65 eV above that."]}, "run_times": {"this_property": ["Our DFT code, r²SCAN+rVV10 single point with density of states (10 atoms, 4×4×4 k-mesh, 8×8×8 k-mesh for the density of states): 30 s on 16 vCPUs (Intel Xeon)."]}}